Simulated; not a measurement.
{"material": "amorphous Ge₃₃As₁₄Si₈Se₄₅", "family": "chalcogenide glasses", "design": {"Ge": 33, "As": 14, "Sb": 0, "Si": 8, "Ga": 0, "chalcogens": {"Se": 100}}, "nominal_atomic_percent": {"Ge": 33, "As": 14, "Si": 8, "Se": 45.0}, "method": "One small cell of this glass, which a learned potential quenched from the melt. r²SCAN-D3 in the DFT code relaxed the atoms without spin, in a cell whose volume the potential had set, and HSE06 was run on the result. A gap lies between a cell's highest filled and lowest empty levels at Γ. The gap without tail states leaves about four orbitals per hundred atoms out of each band. The formation energy is from the elements' crystals, with no correction. The quench is many orders of magnitude faster than any real melt's, and the glass has no hydrogen or pores, so a deposited film may be denser or lighter. This composition may crystallise or unmix when it is really melted. In tests r²SCAN-D3 lowered the potential's resting cells by 20 to 75 meV/atom, so the potential's structures are approximate.", "check_against_measurements": "None of these values has been checked against measurements.", "atoms_in_the_cell": {"As": 10, "Ge": 26, "Se": 35, "Si": 7}, "shows_crystalline_order": false, "formation_energy_ev_per_atom": -0.143, "r2scan_gap_ev": 1.122, "r2scan_gap_without_tail_states_ev": 1.696, "hse06_gap_ev": 1.502, "hse06_gap_without_tail_states_ev": 2.112, "relaxation": {"converged": true, "steps": 13, "energy_change_ev": -2.229, "largest_force_left_ev_per_angstrom": 0.059}, "structure_from_the_learned_potential": {"cubic_cell_side_angstrom": 12.923, "positions_angstrom": {"As": [[0.666, 12.294, 1.963], [4.979, 0.254, 6.153], [7.948, 4.997, 5.15], [6.452, 6.679, 10.858], [10.33, 1.549, 1.016], [10.435, 7.373, 4.746], [3.295, 8.043, 0.179], [9.106, 3.253, 6.39], [4.376, 6.214, 1.425], [7.346, 9.045, 0.539]], "Ge": [[3.19, 10.366, 9.295], [7.381, 9.63, 5.332], [11.229, 3.969, 7.91], [7.017, 9.074, 11.035], [0.347, 1.379, 3.351], [3.773, 2.971, 8.895], [5.282, 2.551, 6.908], [3.14, 12.374, 7.669], [5.016, 9.741, 0.842], [11.127, 12.205, 1.803], [10.625, 2.894, 4.344], [5.573, 2.106, 10.442], [9.728, 5.53, 10.987], [10.225, 10.983, 3.756], [3.39, 4.425, 11.047], [12.841, 8.788, 2.657], [4.578, 7.323, 3.641], [12.227, 7.406, 9.183], [6.637, 6.663, 0.437], [5.335, 10.79, 10.484], [4.02, 6.864, 11.028], [1.063, 6.008, 4.459], [5.659, 7.476, 7.751], [4.843, 10.613, 3.192], [6.673, 12.813, 10.098], [11.339, 10.493, 6.02]], "Se": [[7.94, 11.613, 4.178], [0.844, 0.371, 12.68], [5.413, 3.51, 3.093], [3.381, 7.888, 8.861], [3.803, 12.765, 2.627], [10.151, 8.715, 2.708], [4.292, 6.042, 5.734], [1.457, 4.15, 12.45], [2.154, 2.46, 4.489], [8.386, 5.183, 1.207], [11.138, 10.519, 12.805], [6.925, 7.927, 3.703], [10.092, 6.16, 8.524], [4.559, 11.71, 12.531], [7.98, 0.039, 8.06], [12.645, 8.336, 5.24], [0.725, 5.312, 8.928], [8.586, 1.76, 2.786], [11.657, 0.823, 5.003], [11.51, 12.409, 9.78], [8.323, 12.787, 11.874], [12.035, 4.658, 5.515], [7.552, 3.34, 9.776], [12.055, 3.037, 2.045], [9.042, 9.595, 9.842], [1.304, 9.93, 10.816], [2.087, 1.27, 8.84], [1.694, 11.883, 5.785], [0.129, 6.407, 2.258], [11.102, 3.425, 10.942], [11.859, 6.891, 11.67], [5.651, 9.817, 6.932], [9.402, 8.826, 6.46], [4.966, 3.208, 12.46], [3.028, 9.096, 3.851]], "Si": [[7.694, 3.906, 2.967], [7.495, 2.246, 7.791], [12.822, 4.899, 11.007], [5.676, 4.242, 5.267], [3.114, 0.414, 4.715], [12.807, 11.597, 11.476], [9.873, 11.379, 10.996]]}}, "structure_relaxed_by_dft": {"cubic_cell_side_angstrom": 12.923, "positions_angstrom": {"As": [[0.595, 12.377, 1.864], [4.751, 0.422, 6.235], [7.977, 4.96, 5.192], [6.719, 6.645, 10.902], [10.162, 1.724, 0.878], [10.626, 7.448, 4.426], [3.353, 8.012, 0.11], [9.019, 3.075, 6.406], [4.412, 6.201, 1.366], [7.297, 9.229, 0.531]], "Ge": [[2.971, 10.297, 8.802], [7.44, 9.558, 5.28], [11.088, 3.828, 7.883], [6.919, 9.115, 11.037], [0.212, 1.503, 3.189], [3.838, 2.885, 9.084], [5.223, 2.665, 7.008], [2.85, 12.648, 7.724], [4.927, 9.841, 0.843], [11.04, 12.405, 1.733], [10.433, 3.015, 4.199], [5.612, 1.927, 10.528], [9.757, 5.434, 11.136], [10.264, 10.941, 3.619], [3.565, 4.366, 11.176], [0.924, 8.571, 2.872], [4.63, 7.347, 3.582], [11.993, 7.352, 9.195], [6.699, 6.808, 0.487], [5.1, 10.711, 10.275], [4.295, 6.752, 11.004], [1.013, 5.983, 5.455], [5.904, 7.118, 7.665], [4.891, 10.756, 3.235], [6.638, 12.631, 10.117], [11.274, 10.658, 5.955]], "Se": [[8.001, 11.6, 4.232], [0.824, 0.5, 12.604], [5.378, 3.458, 3.125], [3.678, 7.168, 8.739], [3.736, 12.822, 2.582], [10.205, 8.768, 2.511], [4.317, 6.057, 5.627], [1.587, 4.152, 12.488], [2.082, 2.609, 4.148], [8.401, 5.202, 1.223], [11.208, 10.704, 12.754], [6.955, 7.944, 3.58], [9.898, 5.935, 8.63], [4.419, 11.686, 12.368], [7.951, 0.042, 8.121], [12.658, 8.57, 5.28], [0.709, 5.412, 9.021], [8.386, 1.755, 2.616], [11.577, 0.952, 4.88], [11.378, 12.474, 9.747], [8.165, 12.496, 12.042], [11.828, 4.779, 5.643], [7.445, 3.351, 9.888], [11.969, 3.089, 1.804], [9.037, 9.562, 9.847], [1.253, 10.029, 10.666], [1.834, 1.663, 8.773], [1.584, 12.036, 5.666], [0.897, 6.127, 2.998], [11.202, 3.388, 11.119], [11.907, 6.878, 11.754], [5.83, 9.536, 6.972], [9.512, 8.74, 6.287], [4.923, 2.916, 12.571], [3.125, 9.096, 4.187]], "Si": [[7.626, 3.938, 2.97], [7.427, 2.261, 7.883], [12.889, 4.898, 11.091], [5.706, 4.235, 5.263], [3.041, 0.558, 4.634], [12.867, 11.715, 11.351], [9.79, 11.371, 10.976]]}}, "run_times": ["a learned potential's quench at 0.5 K/ps in LAMMPS, 4 melts to a run, 4 runs (400 atoms): 4,692 to 4,844 s each on 4 vCPUs (Intel Xeon).", "a learned potential's quench of 6 small cells in LAMMPS (82 atoms): 231 s on 4 vCPUs (AMD EPYC).", "r²SCAN-D3 relaxation, 6 runs (77 to 83 atoms): 86 to 623 s each on 16 vCPUs (AMD EPYC, Intel Xeon).", "r²SCAN-D3 single point, 6 runs (77 to 83 atoms): 9 to 23 s each on 16 vCPUs (AMD EPYC, Intel Xeon).", "HSE06 single point, 6 runs (77 to 83 atoms): 21 to 58 s each on 16 vCPUs (AMD EPYC, Intel Xeon)."]}